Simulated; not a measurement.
{"formula": "Zr2NiRh", "space_group": "Amm2", "property": "plasma frequency and Fermi velocity", "method": {"name": "r²SCAN", "program": "The DFT code and BoltzTraP2 26.3.1", "known_error": "In our tests on 28 metals, its plasma frequencies missed the measured ones by 13% in the median and were mostly too high, most of all in the magnets Fe and FeSn, at 1.7 and 2.6 times the measured."}, "notes": ["BoltzTraP2 interpolated the bands from 1224 irreducible k-points. The sums over the Fermi surface are at 300 K, without spin–orbit coupling. The plasma frequency is Drude's, unscreened. All electrons are taken to have one mean free path λ, which isn't calculated. Correlations that make electrons heavier are left out."], "structure": {"cell": {"a": 4.173, "b": 3.319, "c": 10.053}, "sites": [["Zr", "2a", 0, 0, 0], ["Zr", "2b", 0.5, 0, 0.2811], ["Ni", "2a", 0, 0, 0.7302], ["Rh", "2b", 0.5, 0, 0.553]], "relaxed_in": "r²SCAN", "starting_structure": "a guess, made by putting other elements into another crystal's structure, and relaxing or resizing it with learned potentials"}, "values": {"plasma_frequency_eV": 4.05, "rms_fermi_velocity_1e5_m_per_s": 3.77, "resistivity_times_mean_free_path_1e-16_ohm_m2": 12.2, "lowest_plasma_frequency_eV": 3.55, "highest_plasma_frequency_eV": 4.31, "resistivity_times_mean_free_path_along_best_axis_1e-16_ohm_m2": 10.9, "resistivity_times_mean_free_path_along_worst_axis_1e-16_ohm_m2": 15.0}, "ground_state": {"method": "r²SCAN", "program": "dft", "energy_above_hull_meV_per_atom": 18, "magnetic_order": "none"}, "notes_on_the_results": {"notes": ["The plasma frequency is 4.31 eV along b, 4.24 along a and 3.55 along c, with a root mean square of 4.05. On their own k-mesh, these sums have 0.77 states per eV and atom at the Fermi level.", "The resistivity times λ is 10.9 × 10⁻¹⁶ Ω m² along b, 11.4 along a and 15.0 along c, with a harmonic mean of 12.2."]}, "run_times": {"this_property": ["r²SCAN single point with band energies, 4 runs (4 atoms, 648 k-points): from 13 s to 20 s (both of those: bands at 320 k-points) on 4 vCPUs (AMD EPYC), summing to 65 s.", "r²SCAN single point with band energies (4 atoms, 648 k-points, bands at 1,224 k-points): 13 s on 16 vCPUs (AMD EPYC).", "BoltzTraP2, band interpolation and Boltzmann transport, 3 runs (4 atoms, 3 bands): from 4 s (192 irreducible k-points) to 9 s (1,224 irreducible k-points) on 4 vCPUs (Intel Xeon), summing to 18 s.", "Together these used 9.0 vCPU-minutes."]}}